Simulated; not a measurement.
{"formula": "Fr4CrS4", "space_group": "P4_2/nmc", "property": "magnetic ground state among collinear orders", "method": {"name": "r²SCAN+rVV10", "program": "dft", "known_error": "On insulators without a U in our tests, it told rightly whether a magnet has a net moment or is an antiferromagnet in 124 of 135, missed measured ordered moments by 0.4 μB on average, and gave an order to 9 of 22 that really have none."}, "notes": ["The moments are spins alone, and a site's is that within a sphere whose radius is about 0.4 of its atom's shortest bond.", "The values with spin–orbit coupling rest on a further run, with no atom moved and the spins started along c. All the others leave it out.", "Nearly all the compounds of Fr from which the hull is built are copies of like elements' compounds, so a missing competing phase is likelier than usual.", "Without a U, the gap in r²SCAN+rVV10 of a compound with moments on an open d shell can be several times too narrow."], "caution": "Some of these results are doubtful; see the notes after them.", "values": {"magnetic_order": "antiferromagnetic", "kind_of_order_is_decided_in_this_method": false, "net_moment_μB_per_formula_unit": 0.0, "site_moments_μB": {"Cr": [1.82, -1.82]}, "with_spin_orbit": {"sizes_of_spin_moments_μB": {"Cr": 1.82}}, "without_it_on_the_same_k_points": {"sizes_of_spin_moments_μB": {"Cr": 1.82}}, "list_of_orders": [{"order": "the ground state's order (spins opposed in none of the Cr–Cr pairs at 7.23 Å and half at 7.70 Å)", "energy_meV_per_magnetic_atom": -1.0}, {"order": "spins opposed in all of the Cr–Cr pairs at 7.23 Å and half at 7.70 Å", "energy_meV_per_magnetic_atom": -0.9}, {"order": "spins opposed in none of the Cr–Cr pairs at 7.23 Å and all at 7.70 Å", "energy_meV_per_magnetic_atom": -0.5}, {"order": "parallel spins", "energy_meV_per_magnetic_atom": 0}]}, "structure": {"origin_choice": 2, "cell": {"a": 9.619, "c": 7.229}, "sites": [["Fr", "8g", 0.25, 0.0352, 0.606], ["Cr", "2a", 0.75, 0.25, 0.75], ["S", "8g", 0.25, 0.5601, 0.0813]], "relaxed_in": "r²SCAN+rVV10", "starting_structure": "a guess, made by putting other elements into another crystal's structure, with its cell estimated from like compounds, by learned potentials and a fit to DFT's volumes"}, "ground_state": {"method": "r²SCAN+rVV10", "program": "dft", "energy_above_hull_meV_per_atom": 0}, "notes_on_the_results": {"notes": ["By their coarse meshes of k-points, the list's energies can be several meV off.", "The magnetic order is undecided, since the lowest states are too close to rank with confidence. One of them has a net moment of 2.0 μB per formula unit, and the values are for another. Spins are parallel out to 7.23 Å, and opposed in half of the Cr–Cr pairs at 7.70 Å and in all at 9.62 Å. The spins form alternating (110) layers, 6.8 Å apart. With its spins parallel, the net moment is 2.00 μB per formula unit, which counts the spin outside the spheres too. The spins lie 7.2 Å or more apart and hardly couple, so they would be paramagnetic at all but the lowest temperatures.", "This is the lowest state found from five collinear starts. The list's distances and energies, per Cr, are from rougher runs with fewer k-points, on the structure relaxed from parallel spins. With the full k-points, and relaxed only where that promised a gain, this state lies 0.3 meV per Cr below parallel spins. Relaxing this order promised next to no gain, so its structure is the one to which the parallel start relaxed. The gap depends on the order: in r²SCAN+rVV10 and on the same k-points, another state, with a net moment of 2.0 μB per formula unit, has a gap that is 0.12 eV narrower. In the rougher runs, an opposed order at −0.9 meV per Cr has a gap in r²SCAN+rVV10 that is 0.19 eV wider than parallel spins'. The list leaves out the state without moments, which lies at +1336."]}}